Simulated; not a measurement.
{"material": "P2₁3 ZrOS(110) on F-43m GaAs(110)", "family": "junctions of semiconductors and insulators", "design": {"substrate": "GaAs", "film": "ZrOS", "fit": 1}, "method": "One abrupt interface between two stoichiometric slabs in vacuum, at 0 K, with the film strained to the substrate. Indices are on the axes of each space group's standard setting. Each crystal was relaxed beforehand in r²SCAN+rVV10 in VASP. The learned potential PET-MAD ranked its faces and endings, and with D3 chose the arrangement, and but for magnetic metals and some other magnets set the film's thinning and inner displacements and each slab's far face, which DFT holds as they are. r²SCAN+rVV10 in our DFT code (PAW, 480 eV, dipole correction) relaxed up to 6 Å on each side of the interface, and the same atoms of each slab alone, for up to three pairs of endings. The values are those of the pair with the highest work of separation less the cost of its two cuts, which is the potential's less what the bare slabs gain in DFT. Band edges are those of the unstrained bulk crystals in HSE06, plus any spin–orbit shift from r²SCAN in VASP, lined up by the atoms' potentials in each slab's middle, and followed to the interface along any field there.", "check_against_measurements": {"summary": "The valence offsets were compared with published measurements on 103 pairs, whatever face was measured, and the conduction offsets on 40, many of them derived from measured gaps. They were 0.91 and 0.93 eV off (root mean square). Half of the valence offsets were within 0.38 eV, but 19 missed by over 1 eV, and the worst by 3.9 eV. Sorted afterwards, those with a face that is said to be made neutral by a partly filled plane, or with a warning of a field, did no better than predicting no change, and those with a gap of over 6 eV were about 1.2 eV off. The work and the dipole are unchecked. About a fifth of the library was added after this comparison: most of its magnets, ordered alloys and semimetals, every crystal of over 24 atoms, and those with Pr, Nd or a noble gas.", "properties": {"valence offset": {"bar": "missed, with a mean error in a change of 0.92 eV, against a bar of 0.35 and 1.76 for predicting no change", "least_change_taken_as_resolved": "0.95 eV"}, "conduction offset": {"bar": "missed, with a mean error in a change of 0.70 eV, against a bar of 0.35 and 1.42 for predicting no change", "least_change_taken_as_resolved": "0.95 eV"}}}, "known_limit": "Our DFT code often warns that a k-mesh, which is shifted off Γ, lacks the crystal's symmetry. For 107 bulk crystals with that warning, the HSE06 gaps were within 0.1 eV of VASP's. Its effect on the slabs is untested.", "warnings": ["Nothing tests how far the two crystals would react in time, or whether this interface could be grown. Other faces, endings or oxygen contents can give very different values."], "substrate": {"formula": "GaAs", "space_group": "F-43m", "lattice_lengths_A": [5.65, 5.65, 5.65], "face": "(110)", "cells_in_the_ending": 1, "outer_planes_before_relaxing": "GaAs, GaAs at 2.0 Å", "on_the_relaxed_bare_face": "each element's outermost atom lies at a depth of 0.0 Å for As and 0.7 Å for Ga", "hse06_gap_eV": 1.31, "r2scan_rvv10_gap_without_spin_orbit_coupling_eV": 1.02, "spin_orbit_coupling_included": true, "bare_ionisation_energy_eV": 5.17, "bare_electron_affinity_eV": 3.86}, "film": {"formula": "ZrOS", "space_group": "P2_13", "lattice_lengths_A": [5.708, 5.708, 5.708], "face": "(110)", "cells_in_the_ending": 1, "outer_planes_before_relaxing": "S, ZrOS at 0.7 Å, ZrO at 1.3 Å, ZrO at 2.0 Å", "on_the_relaxed_bare_face": "each element's outermost atom lies at a depth of 0.0 Å for S, 0.8 Å for O and 1.0 Å for Zr", "note": "The lattice lengths are the unstrained crystal's, and the bare levels the strained film's.", "hse06_gap_eV": 3.48, "r2scan_rvv10_gap_without_spin_orbit_coupling_eV": 2.82, "spin_orbit_coupling_included": true, "bare_ionisation_energy_eV": 7.04, "bare_electron_affinity_eV": 3.56}, "fit": "1 cell of ZrOS(110) on 2 of GaAs(110), with [001] along [001], in 45.1 Å² and 108 atoms; the film is strained by −1.0% and −1.0% in the plane and +1.2% along its normal", "values": {"valence_offset_eV": -2.03, "conduction_offset_eV": 0.14, "work_of_separation_J_per_m2": 1.22, "shortest_distance_across_A": 2.42, "interface_dipole_eV": -0.16, "alignment": "between types I and II, as the two conduction edges are nearly level"}, "standard_errors": {}, "definitions": {"valence_offset_eV": "The film's valence edge less the substrate's.", "conduction_offset_eV": "The film's conduction edge less the substrate's.", "work_of_separation_J_per_m2": "The energy to part the interface into two relaxed slabs, with the film still strained.", "shortest_distance_across_A": "The shortest distance between an atom of the substrate and one of the film.", "interface_dipole_eV": "How far joining raises the film's levels against the substrate's, from where a common vacuum level puts them."}, "search": ["the learned potential PET-MAD, with D3's dispersion, relaxed 32 placings, and has a work of separation of 1.17 J/m² for this one", "GaAs ends, before relaxing and in one cell of its face, in GaAs, GaAs at 2.0 Å", "ZrOS ends, before relaxing and in one cell of its face, in S, ZrOS at 0.7 Å, ZrO at 1.3 Å, ZrO at 2.0 Å", "ZrOS is chiral, and the search may have laid it in either hand"], "other_endings": [], "bonding": "shortest distance across 2.42 Å (S–Ga, the film's atom first); contacts within 1.17 times their covalent radii and 0.7 Å of both atoms' shortest: S–Ga 4.4 per nm² at 2.42–2.44 Å, Zr–As 4.4 per nm² at 2.84–2.88 Å", "structure": {"cell_A": [[0.0, 5.65, 0.0], [-7.99, 0.0, 0.0], [0.0, 0.0, 57.6]], "symbols": "Ga As Ga As Ga As Ga As Ga As Ga As Ga As Ga As Ga As Ga As Ga As Ga As Ga As Ga As Ga As Ga As Ga As Ga As Ga As Ga As Ga As Ga As Ga As Ga As S Zr O S Zr O O Zr Zr O S S S Zr O S Zr O O Zr Zr O S S S Zr O S Zr O O Zr Zr O S S S Zr O S Zr O O Zr Zr O S S S Zr O S Zr O O Zr Zr O S S", "substrate_atoms": 48, "positions_from_the_learned_potential_A": [[-2.0, 2.42, 7.7], [-4.0, 1.23, 7.03], [-4.0, 0.01, 9.19], [-2.0, 4.25, 9.29], [-2.0, 2.81, 11.28], [-4.0, 1.39, 11.25], [-3.99, 0.0, 13.26], [-2.0, 4.24, 13.26], [-2.0, 2.82, 15.26], [-3.99, 1.41, 15.26], [-3.99, 0.0, 17.26], [-2.0, 4.24, 17.26], [-2.0, 2.82, 19.26], [-3.99, 1.41, 19.26], [-3.99, 0.0, 21.25], [-2.0, 4.24, 21.25], [-2.0, 2.82, 23.25], [-3.99, 1.41, 23.25], [-3.99, 5.65, 25.26], [-2.0, 4.22, 25.26], [-1.97, 2.85, 27.3], [-3.98, 1.44, 27.23], [-4.05, 5.54, 29.1], [-2.03, 4.19, 29.38], [-6.0, 2.42, 7.7], [-0.01, 1.23, 7.03], [-0.0, 0.01, 9.19], [-6.0, 4.25, 9.29], [-5.99, 2.81, 11.28], [-0.0, 1.39, 11.25], [-7.99, 0.0, 13.26], [-5.99, 4.24, 13.26], [-5.99, 2.82, 15.26], [0.0, 1.41, 15.26], [0.0, 0.0, 17.26], [-5.99, 4.24, 17.26], [-5.99, 2.82, 19.26], [-7.99, 1.41, 19.26], [-7.99, 0.0, 21.25], [-5.99, 4.24, 21.25], [-5.99, 2.82, 23.25], [0.0, 1.41, 23.25], [-0.01, 5.65, 25.25], [-5.99, 4.23, 25.23], [-6.01, 2.8, 27.22], [-0.01, 1.38, 27.23], [-7.93, 5.54, 29.19], [-5.96, 4.1, 29.23], [-5.72, 4.72, 50.57], [-3.45, 5.12, 49.56], [-6.83, 1.82, 49.79], [-1.38, 3.88, 50.09], [-7.94, 0.32, 49.23], [-2.0, 0.98, 49.24], [-3.97, 3.52, 48.51], [-6.03, 3.07, 48.5], [-2.46, 2.33, 47.76], [-7.19, 4.67, 47.83], [-4.6, 0.84, 47.73], [-7.96, 1.78, 47.1], [-1.95, 4.63, 46.46], [-7.36, 5.13, 45.78], [-2.7, 1.85, 45.75], [-5.28, 3.66, 45.76], [-3.96, 0.29, 45.18], [-5.96, 0.79, 44.98], [-7.94, 3.61, 44.49], [-1.96, 3.12, 44.29], [-6.52, 2.32, 43.7], [-3.21, 4.67, 43.71], [-0.63, 0.83, 43.7], [-3.96, 1.78, 43.04], [-5.96, 4.61, 42.34], [-3.39, 5.15, 41.69], [-6.71, 1.85, 41.67], [-1.29, 3.66, 41.68], [-7.95, 0.29, 41.09], [-1.97, 0.79, 40.9], [-3.95, 3.61, 40.4], [-5.95, 3.12, 40.21], [-2.52, 2.32, 39.61], [-7.2, 4.67, 39.63], [-4.62, 0.83, 39.62], [-7.95, 1.78, 38.96], [-1.96, 4.61, 38.26], [-7.38, 5.15, 37.6], [-2.71, 1.85, 37.59], [-5.28, 3.66, 37.6], [-3.96, 0.29, 37.01], [-5.96, 0.79, 36.82], [-7.94, 3.61, 36.32], [-1.95, 3.12, 36.17], [-6.5, 2.33, 35.53], [-3.18, 4.69, 35.56], [-0.62, 0.84, 35.55], [-3.95, 1.81, 34.85], [-5.91, 4.64, 34.21], [-3.42, 5.19, 33.57], [-6.68, 1.88, 33.46], [-1.33, 3.64, 33.59], [-7.93, 0.29, 32.99], [-1.97, 0.73, 32.7], [-3.94, 3.8, 32.11], [-5.98, 3.2, 32.0], [-2.42, 2.45, 31.63], [-7.32, 4.59, 31.69], [-4.48, 1.07, 31.15], [-0.02, 1.71, 30.75]], "relaxed_positions_A": [[-2.0, 2.42, 7.7], [-4.0, 1.23, 7.03], [-4.0, 0.01, 9.19], [-2.0, 4.25, 9.29], [-2.0, 2.81, 11.28], [-4.0, 1.39, 11.25], [-3.99, 0.0, 13.26], [-2.0, 4.24, 13.26], [-2.0, 2.82, 15.26], [-3.99, 1.41, 15.26], [-3.99, 0.0, 17.26], [-2.0, 4.24, 17.26], [-2.0, 2.82, 19.26], [-3.99, 1.41, 19.26], [-3.99, 0.0, 21.25], [-2.0, 4.24, 21.25], [-2.0, 2.82, 23.25], [-3.99, 1.41, 23.25], [-3.98, 5.64, 25.25], [-2.0, 4.22, 25.27], [-1.98, 2.85, 27.31], [-3.97, 1.44, 27.23], [-4.04, 5.54, 29.09], [-2.02, 4.19, 29.4], [-6.0, 2.42, 7.7], [-0.01, 1.23, 7.03], [-0.0, 0.01, 9.19], [-6.0, 4.25, 9.29], [-5.99, 2.81, 11.28], [-0.0, 1.39, 11.25], [-7.99, 0.0, 13.26], [-5.99, 4.24, 13.26], [-5.99, 2.82, 15.26], [0.0, 1.41, 15.26], [0.0, 0.0, 17.26], [-5.99, 4.24, 17.26], [-5.99, 2.82, 19.26], [-7.99, 1.41, 19.26], [-7.99, 0.0, 21.25], [-5.99, 4.24, 21.25], [-5.99, 2.82, 23.25], [0.0, 1.41, 23.25], [-0.01, 5.64, 25.23], [-6.0, 4.24, 25.25], [-6.01, 2.79, 27.22], [-0.02, 1.38, 27.23], [-7.92, 5.54, 29.19], [-5.95, 4.1, 29.25], [-5.72, 4.77, 50.58], [-3.45, 5.18, 49.57], [-6.83, 1.88, 49.8], [-1.38, 3.93, 50.1], [-7.95, 0.37, 49.24], [-2.0, 1.04, 49.25], [-3.97, 3.57, 48.52], [-6.03, 3.13, 48.51], [-2.46, 2.39, 47.77], [-7.19, 4.73, 47.84], [-4.6, 0.9, 47.74], [-7.96, 1.84, 47.1], [-1.95, 4.69, 46.47], [-7.36, 5.18, 45.79], [-2.7, 1.9, 45.76], [-5.29, 3.71, 45.77], [-3.96, 0.35, 45.19], [-5.96, 0.84, 44.99], [-7.94, 3.66, 44.5], [-1.96, 3.17, 44.3], [-6.52, 2.38, 43.71], [-3.21, 4.72, 43.72], [-0.63, 0.89, 43.71], [-3.96, 1.83, 43.05], [-5.96, 4.66, 42.35], [-3.39, 5.2, 41.7], [-6.71, 1.9, 41.68], [-1.29, 3.71, 41.69], [-7.95, 0.35, 41.1], [-1.97, 0.84, 40.91], [-3.95, 3.66, 40.41], [-5.95, 3.17, 40.22], [-2.52, 2.38, 39.62], [-7.2, 4.72, 39.64], [-4.62, 0.89, 39.63], [-7.95, 1.83, 38.97], [-1.96, 4.66, 38.27], [-7.39, 5.2, 37.61], [-2.71, 1.9, 37.6], [-5.28, 3.71, 37.61], [-3.96, 0.35, 37.02], [-5.96, 0.84, 36.83], [-7.94, 3.66, 36.33], [-1.96, 3.17, 36.16], [-6.51, 2.37, 35.51], [-3.19, 4.74, 35.57], [-0.63, 0.89, 35.56], [-3.95, 1.85, 34.86], [-5.91, 4.67, 34.23], [-3.41, 5.21, 33.56], [-6.68, 1.91, 33.47], [-1.33, 3.66, 33.6], [-7.93, 0.31, 32.97], [-1.97, 0.77, 32.73], [-3.94, 3.8, 32.14], [-5.98, 3.22, 32.0], [-2.45, 2.46, 31.62], [-7.32, 4.61, 31.7], [-4.49, 1.05, 31.19], [-0.02, 1.73, 30.76]], "largest_force_eV_per_A": 0.05}, "run_times": ["structure search with the learned potential PET-MAD and D3 (108 atoms): 209 s on 16 vCPUs (AMD EPYC).", "r²SCAN+rVV10 potentials and edges of a bulk crystal in our DFT code, 2 runs (2 to 12 atoms): 5 to 9 s each on 16 vCPUs (AMD EPYC, Intel Xeon).", "HSE06 band edges of a bulk crystal in our DFT code, 2 runs (2 to 12 atoms): 11 to 12 s each on 16 vCPUs (AMD EPYC, Intel Xeon).", "r²SCAN+rVV10 relaxation of a slab in our DFT code, 3 runs (48 to 108 atoms): 21 to 274 s each on 16 vCPUs (AMD EPYC, Intel Xeon).", "r²SCAN+rVV10 single point of a slab in our DFT code, 3 runs (48 to 108 atoms): 36 to 145 s each on 16 vCPUs (AMD EPYC, Intel Xeon)."]}